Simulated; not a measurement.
{"material": "Pnma GeS(001) on Fm-3m RbI(100)", "family": "junctions of semiconductors and insulators", "design": {"substrate": "RbI", "film": "GeS", "fit": 1}, "method": "One abrupt interface between two stoichiometric slabs in vacuum, at 0 K, with the film strained to the substrate. Indices are on the axes of each space group's standard setting. Each crystal was relaxed beforehand in r²SCAN+rVV10 in VASP. The learned potential PET-MAD ranked its faces and endings, and with D3 chose the arrangement, and but for magnetic metals and some other magnets set the film's thinning and inner displacements and each slab's far face, which DFT holds as they are. r²SCAN+rVV10 in our DFT code (PAW, 480 eV, dipole correction) relaxed up to 6 Å on each side of the interface, and the same atoms of each slab alone, for up to three pairs of endings. The values are those of the pair with the highest work of separation less the cost of its two cuts, which is the potential's less what the bare slabs gain in DFT. Band edges are those of the unstrained bulk crystals in HSE06, plus any spin–orbit shift from r²SCAN in VASP, lined up by the atoms' potentials in each slab's middle, and followed to the interface along any field there.", "check_against_measurements": {"summary": "The valence offsets were compared with published measurements on 103 pairs, whatever face was measured, and the conduction offsets on 40, many of them derived from measured gaps. They were 0.91 and 0.93 eV off (root mean square). Half of the valence offsets were within 0.38 eV, but 19 missed by over 1 eV, and the worst by 3.9 eV. Sorted afterwards, those with a face that is said to be made neutral by a partly filled plane, or with a warning of a field, did no better than predicting no change, and those with a gap of over 6 eV were about 1.2 eV off. The work and the dipole are unchecked. About a fifth of the library was added after this comparison: most of its magnets, ordered alloys and semimetals, every crystal of over 24 atoms, and those with Pr, Nd or a noble gas.", "properties": {"valence offset": {"bar": "missed, with a mean error in a change of 0.92 eV, against a bar of 0.35 and 1.76 for predicting no change", "least_change_taken_as_resolved": "0.95 eV"}, "conduction offset": {"bar": "missed, with a mean error in a change of 0.70 eV, against a bar of 0.35 and 1.42 for predicting no change", "least_change_taken_as_resolved": "0.95 eV"}}}, "known_limit": "Our DFT code often warns that a k-mesh, which is shifted off Γ, lacks the crystal's symmetry. For 107 bulk crystals with that warning, the HSE06 gaps were within 0.1 eV of VASP's. Its effect on the slabs is untested.", "warnings": ["Nothing tests how far the two crystals would react in time, or whether this interface could be grown. Other faces, endings or oxygen contents can give very different values."], "substrate": {"formula": "RbI", "space_group": "Fm-3m", "lattice_lengths_A": [7.315, 7.315, 7.315], "face": "(100)", "cells_in_the_ending": 1, "outer_planes_before_relaxing": "RbI, RbI at 3.7 Å", "on_the_relaxed_bare_face": "each element's outermost atom lies at a depth of 0.0 Å for I and 0.0 Å for Rb", "hse06_gap_eV": 4.61, "r2scan_rvv10_gap_without_spin_orbit_coupling_eV": 4.42, "spin_orbit_coupling_included": true, "bare_ionisation_energy_eV": 5.88, "bare_electron_affinity_eV": 1.28}, "film": {"formula": "GeS", "space_group": "Pnma", "lattice_lengths_A": [10.519, 3.602, 4.409], "face": "(001)", "cells_in_the_ending": 1, "outer_planes_before_relaxing": "Ge, S₂ at 1.6 Å, Ge at 2.2 Å", "on_the_relaxed_bare_face": "each element's outermost atom lies at a depth of 0.0 Å for Ge and 1.2 Å for S", "note": "The lattice lengths are the unstrained crystal's, and the bare levels the strained film's.", "hse06_gap_eV": 1.69, "r2scan_rvv10_gap_without_spin_orbit_coupling_eV": 1.3, "spin_orbit_coupling_included": true, "bare_ionisation_energy_eV": 5.1, "bare_electron_affinity_eV": 3.41}, "fit": "2 cells of GeS(001) on 3 of RbI(100), with [010] along [001], in 80.3 Å² and 110 atoms; the film is strained by +4.3% and +1.5% in the plane and −2.3% along its normal", "values": {"valence_offset_eV": 1.07, "conduction_offset_eV": -1.85, "work_of_separation_J_per_m2": 0.19, "shortest_distance_across_A": 3.46, "interface_dipole_eV": 0.29, "alignment": "straddling (type I), with the lower conduction edge in GeS and the higher valence edge in GeS"}, "standard_errors": {}, "definitions": {"valence_offset_eV": "The film's valence edge less the substrate's.", "conduction_offset_eV": "The film's conduction edge less the substrate's.", "work_of_separation_J_per_m2": "The energy to part the interface into two relaxed slabs, with the film still strained.", "shortest_distance_across_A": "The shortest distance between an atom of the substrate and one of the film.", "interface_dipole_eV": "How far joining raises the film's levels against the substrate's, from where a common vacuum level puts them."}, "search": ["the learned potential PET-MAD, with D3's dispersion, relaxed 32 placings, and has a work of separation of 0.22 J/m² for this one", "RbI ends, before relaxing and in one cell of its face, in RbI, RbI at 3.7 Å", "GeS ends, before relaxing and in one cell of its face, in Ge, S₂ at 1.6 Å, Ge at 2.2 Å"], "other_endings": [], "bonding": "shortest distance across 3.46 Å (Ge–I, the film's atom first); contacts within 1.17 times their covalent radii and 0.7 Å of both atoms' shortest: Ge–Rb 5.0 per nm² at 3.54–3.93 Å", "structure": {"cell_A": [[5.173, 5.173, 0.0], [-10.345, 5.173, 0.0], [0.0, 0.0, 53.76]], "symbols": "Rb I Rb I Rb I Rb I Rb I Rb I Rb I Rb I Rb I Rb I Rb I Rb I Rb I Rb I Rb I Ge S S Ge Ge S S Ge Ge S S Ge Ge S S Ge Ge S S Ge Ge S S Ge Ge S S Ge Ge S S Ge Ge S S Ge Ge S S Ge Ge S S Ge Ge S S Ge Ge S S Ge Ge S S Ge Ge S S Ge Ge S S Ge Ge S S Ge Ge S S Ge Ge S S Ge Ge S S Ge", "substrate_atoms": 30, "positions_from_the_learned_potential_A": [[-5.17, 5.18, 7.42], [-2.59, 7.76, 7.4], [-2.58, 7.77, 11.06], [-0.0, 5.17, 11.07], [-5.17, 5.17, 14.73], [-2.59, 7.76, 14.73], [-2.62, 7.77, 18.3], [-5.16, 5.15, 18.3], [-5.32, 5.32, 21.78], [-2.7, 7.87, 21.86], [0.0, 0.0, 7.42], [2.59, 2.59, 7.4], [-7.75, 7.77, 11.06], [-5.18, 5.17, 11.07], [0.0, 0.0, 14.73], [2.59, 2.59, 14.73], [2.56, 2.59, 18.53], [-5.17, 10.33, 18.41], [-5.12, 10.28, 23.21], [2.51, 2.66, 22.26], [0.0, 5.18, 7.42], [-2.59, 2.59, 7.4], [-2.58, 2.6, 11.06], [5.17, 5.17, 11.07], [-0.0, 5.17, 14.73], [-2.59, 2.59, 14.73], [-2.55, 2.53, 18.42], [-0.03, 5.19, 18.4], [-0.04, 5.2, 22.03], [-2.51, 2.5, 22.08], [3.43, 4.34, 46.36], [-4.93, 10.11, 45.08], [-0.62, 3.21, 45.13], [-3.21, 8.4, 44.66], [0.83, 4.34, 43.52], [-4.67, 7.26, 43.08], [-0.85, 6.03, 43.05], [-6.35, 8.94, 42.35], [-2.38, 4.97, 41.46], [-4.79, 9.96, 40.79], [-0.73, 3.32, 40.74], [-3.11, 8.28, 40.2], [0.76, 4.4, 39.16], [-4.61, 7.2, 38.61], [-0.92, 6.1, 38.58], [-6.3, 8.89, 38.05], [-2.42, 5.01, 37.0], [-4.8, 9.98, 36.46], [-0.73, 3.32, 36.44], [-3.11, 8.28, 35.9], [0.76, 4.4, 34.85], [-4.61, 7.2, 34.3], [-0.92, 6.1, 34.28], [-6.3, 8.89, 33.74], [-2.42, 5.01, 32.69], [-4.8, 9.98, 32.15], [-0.73, 3.32, 32.13], [-3.11, 8.28, 31.59], [0.76, 4.4, 30.54], [-4.6, 7.19, 29.98], [-0.9, 6.08, 30.0], [-6.25, 8.85, 29.28], [-2.43, 5.05, 28.39], [-4.72, 9.9, 27.68], [-0.73, 3.37, 27.68], [-3.03, 8.21, 27.21], [0.75, 4.45, 26.12], [-4.5, 7.1, 25.6], [-0.99, 6.17, 25.53], [-3.04, 5.54, 24.45], [0.84, 1.75, 46.36], [-7.51, 7.52, 45.08], [1.97, 5.8, 45.13], [-5.8, 5.81, 44.66], [-1.75, 1.75, 43.52], [-7.25, 4.68, 43.08], [-3.44, 3.44, 43.05], [-8.93, 6.35, 42.35], [0.2, 7.56, 41.46], [-7.38, 7.38, 40.79], [1.85, 5.91, 40.74], [-5.7, 5.7, 40.2], [-1.82, 1.82, 39.16], [-7.2, 4.61, 38.61], [-3.51, 3.51, 38.58], [-8.88, 6.31, 38.05], [0.17, 7.6, 37.0], [-7.38, 7.39, 36.46], [1.85, 5.91, 36.44], [-5.7, 5.7, 35.9], [-1.82, 1.82, 34.85], [-7.2, 4.61, 34.3], [-3.51, 3.51, 34.28], [-8.88, 6.31, 33.74], [0.17, 7.6, 32.69], [-7.38, 7.39, 32.15], [1.85, 5.91, 32.13], [-5.7, 5.7, 31.59], [-1.82, 1.82, 30.54], [-7.19, 4.6, 29.98], [-3.5, 3.51, 29.93], [-8.85, 6.25, 29.28], [0.12, 7.62, 28.4], [-7.35, 7.36, 27.69], [1.81, 5.93, 27.7], [-5.68, 5.68, 27.22], [-1.97, 1.98, 26.11], [-7.1, 4.5, 25.59], [-3.66, 3.65, 25.92], [-5.53, 3.05, 24.44]], "relaxed_positions_A": [[-5.17, 5.18, 7.42], [-2.59, 7.76, 7.4], [-2.58, 7.77, 11.06], [-0.0, 5.17, 11.07], [-5.17, 5.17, 14.73], [-2.59, 7.76, 14.73], [-2.62, 7.78, 18.29], [-5.16, 5.15, 18.29], [-5.34, 5.34, 21.74], [-2.67, 7.85, 21.92], [0.0, 0.0, 7.42], [2.59, 2.59, 7.4], [-7.75, 7.77, 11.06], [-5.18, 5.17, 11.07], [0.0, 0.0, 14.73], [2.59, 2.59, 14.73], [2.56, 2.6, 18.5], [-5.17, 10.33, 18.5], [-5.13, 10.29, 23.1], [2.51, 2.65, 22.3], [0.0, 5.18, 7.42], [-2.59, 2.59, 7.4], [-2.58, 2.6, 11.06], [5.17, 5.17, 11.07], [0.0, 5.17, 14.73], [-2.59, 2.59, 14.73], [-2.55, 2.53, 18.42], [-0.03, 5.2, 18.41], [-0.02, 5.18, 22.0], [-2.53, 2.52, 22.16], [3.43, 4.34, 46.34], [-4.93, 10.11, 45.06], [-0.62, 3.21, 45.11], [-3.21, 8.4, 44.64], [0.83, 4.34, 43.5], [-4.67, 7.27, 43.07], [-0.85, 6.03, 43.03], [-6.35, 8.94, 42.33], [-2.38, 4.98, 41.45], [-4.79, 9.97, 40.77], [-0.73, 3.33, 40.73], [-3.11, 8.29, 40.19], [0.76, 4.41, 39.14], [-4.61, 7.2, 38.6], [-0.92, 6.1, 38.57], [-6.3, 8.9, 38.03], [-2.42, 5.02, 36.98], [-4.8, 9.98, 36.44], [-0.73, 3.33, 36.42], [-3.11, 8.29, 35.88], [0.76, 4.41, 34.83], [-4.61, 7.2, 34.29], [-0.92, 6.1, 34.26], [-6.3, 8.9, 33.72], [-2.42, 5.02, 32.67], [-4.8, 9.98, 32.14], [-0.73, 3.33, 32.11], [-3.11, 8.29, 31.57], [0.76, 4.41, 30.52], [-4.6, 7.19, 29.98], [-0.9, 6.07, 29.97], [-6.25, 8.85, 29.26], [-2.43, 5.05, 28.37], [-4.73, 9.9, 27.66], [-0.73, 3.35, 27.69], [-3.04, 8.21, 27.2], [0.73, 4.45, 26.11], [-4.51, 7.11, 25.58], [-1.01, 6.19, 25.55], [-3.06, 5.52, 24.45], [0.84, 1.76, 46.34], [-7.51, 7.53, 45.06], [1.97, 5.8, 45.11], [-5.8, 5.81, 44.64], [-1.75, 1.76, 43.5], [-7.25, 4.68, 43.07], [-3.44, 3.45, 43.03], [-8.93, 6.35, 42.33], [0.2, 7.56, 41.45], [-7.38, 7.38, 40.77], [1.85, 5.91, 40.73], [-5.7, 5.7, 40.19], [-1.82, 1.82, 39.14], [-7.2, 4.62, 38.6], [-3.51, 3.51, 38.57], [-8.88, 6.31, 38.03], [0.17, 7.6, 36.98], [-7.39, 7.4, 36.44], [1.85, 5.91, 36.42], [-5.7, 5.7, 35.88], [-1.82, 1.82, 34.83], [-7.2, 4.62, 34.29], [-3.51, 3.51, 34.26], [-8.88, 6.31, 33.72], [0.17, 7.6, 32.67], [-7.39, 7.4, 32.14], [1.85, 5.91, 32.11], [-5.7, 5.7, 31.57], [-1.82, 1.82, 30.52], [-7.19, 4.6, 29.98], [-3.49, 3.5, 29.91], [-8.85, 6.25, 29.26], [0.13, 7.61, 28.37], [-7.34, 7.35, 27.66], [1.83, 5.91, 27.69], [-5.66, 5.67, 27.2], [-1.97, 1.97, 26.09], [-7.11, 4.51, 25.58], [-3.65, 3.66, 25.97], [-5.51, 3.07, 24.45]], "largest_force_eV_per_A": 0.055}, "run_times": ["structure search with the learned potential PET-MAD and D3 (110 atoms): 198 s on 16 vCPUs (AMD EPYC).", "r²SCAN+rVV10 potentials and edges of a bulk crystal in our DFT code, 2 runs (2 to 8 atoms): 3 to 6 s each on 16 vCPUs (AMD EPYC, Intel Xeon).", "HSE06 band edges of a bulk crystal in our DFT code, 2 runs (2 to 8 atoms): 5 to 6 s each on 16 vCPUs (AMD EPYC).", "r²SCAN+rVV10 relaxation of a slab in our DFT code, 3 runs (30 to 110 atoms): 36 to 379 s each on 16 vCPUs (Intel Xeon).", "r²SCAN+rVV10 single point of a slab in our DFT code, 3 runs (30 to 110 atoms): 43 to 115 s each on 16 vCPUs (Intel Xeon)."]}